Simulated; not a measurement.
{"formula": "KRaBP2O8", "space_group": "Cc", "property": "orbital make-up of the electronic states", "method": {"name": "r²SCAN, with Löwdin's projections of the states", "program": "our DFT code", "known_error": "In our tests on 61 crystals, our DFT code and VASP agreed within 0.05 eV on a centre and 1 point on a share nine times in ten, but another choice of orbitals often changes a share by 10 to 60% of itself, and typically moves a centre by 0.1 eV, or by 0.3 for an early metal's d and 0.7 for a metal's p."}, "notes": ["Our DFT code projects the states on free atoms' orbitals, made orthogonal by Löwdin's method, and our own script averages over energy, so counts and shares are approximate.", "A shell's centre is the mean energy of the middle 80% of its filled states, over all its element's atoms, and its marks are the means around their 10% and 90% points. Its count includes its share of the bonds, so a formally empty shell has one too.", "What a shell has below the lowest energy that is counted, as in the 2s bands of N, O and F, is left out, so its count can be short.", "Energies are from the valence-band top, and states are counted down to −12 eV, or −17 for K 3p. A shell may have gaps between its marks, so its centre is a mean and needn't be a level. Weight in a distant band can pull a mark far out, and the centre too.", "The shares of the highest filled and the lowest empty state are means over any states that are degenerate with them. Those within 0.3 eV can differ, since a flatter band nearby can outweigh that state.", "The empty d shell of Ra is projected on for the shares, and not for the counts.", "The d shell of Ra is wide enough to take in part of the neighbours' states, so its weight in the filled states can be too high.", "The values leave out spin–orbit coupling.", "The remaining notes are on the crystal's structure and ground state.", "Nearly all the compounds of Ra from which the hull is built are copies of like elements' compounds, so a missing competing phase is likelier than usual.", "The gap in r²SCAN is typically 20 to 30% too narrow, by our tests."], "caution": "Some of these results are doubtful; see the notes after them.", "structure": {"cell": {"a": 10.291, "b": 10.283, "c": 8.811, "beta": 124.74}, "sites": [["K", "4a", 0, 0.072, 0], ["Ra", "4a", 0.116, 0.3131, 0.5022], ["B", "4a", 0.4279, 0.1299, 0.2509], ["P", "4a", 0.2485, 0.3225, 0.9981], ["P", "4a", 0.3558, 0.0714, 0.5025], ["O", "4a", 0.0681, 0.2879, 0.8554], ["O", "4a", 0.1805, 0.0579, 0.411], ["O", "4a", 0.2727, 0.4558, 0.0808], ["O", "4a", 0.2914, 0.2146, 0.1465], ["O", "4a", 0.3338, 0.3017, 0.9053], ["O", "4a", 0.4018, 0.0443, 0.3628], ["O", "4a", 0.4207, 0.2, 0.6024], ["O", "4a", 0.4546, 0.0446, 0.138]], "relaxed_in": "r²SCAN", "starting_structure": "a guess, made by putting other elements into another crystal's structure, with its cell estimated from like compounds, by learned potentials and a fit to DFT's volumes"}, "values": {"filled_shells": {"K 3p": {"electrons_per_atom": 6.0, "centre_eV": -10.86, "lower_mark_eV": -10.9, "upper_mark_eV": -10.8}, "B 2p": {"electrons_per_atom": 1.1, "centre_eV": -6.71, "lower_mark_eV": -9.1, "upper_mark_eV": -3.2}, "P 3p": {"electrons_per_atom": 1.1, "centre_eV": -4.84, "lower_mark_eV": -8.3, "upper_mark_eV": -2.1}, "O 2p": {"electrons_per_atom": 5.1, "centre_eV": -2.54, "lower_mark_eV": -7.1, "upper_mark_eV": -0.3}}, "shares_within_0.3_eV_of_the_valence_band_top_percent": {"O 2p": 97, "Ra 6d": 1, "the rest": 2}, "shares_within_0.3_eV_of_the_conduction_band_bottom_percent": {"Ra 6d": 6, "O 2p": 2, "P 3p": 1, "the rest": 91}, "shares_of_the_highest_filled_state_percent": {"O 2p": 97, "Ra 6d": 1, "the rest": 2}, "shares_of_the_lowest_empty_state_percent": {"Ra 6d": 5, "O 2p": 1, "the rest": 94}}, "ground_state": {"method": "r²SCAN", "program": "our DFT code", "energy_above_hull_meV_per_atom": 0, "magnetic_order": "none"}, "notes_on_the_results": {"notes": ["The highest energy at which K 3p holds most of the states is −10.79 eV, and the next band begins 0.05 eV above that.", "The rest of the states lies in shells that aren't named, such as most elements' outer s, or in no orbital, as between the atoms. At the conduction-band bottom it is so large that the named shells are a poor description. Most metals' empty p shells aren't projected on, so their neighbours' counts and shares take in part of that weight."]}, "run_times": {"this_property": ["Our DFT code, r²SCAN single point with density of states, 2 runs (26 atoms, 4×4×4 k-mesh, 648-point k-mesh for the density of states): 3.6 to 3.8 min each on 16 vCPUs (Intel Xeon).", "Of these, the runs added for the analysis of the shells (methods run: r²SCAN) used 61 vCPU-minutes.", "Of these, the runs added for the analysis of the band edges (methods run: r²SCAN) used 57 vCPU-minutes.", "A calculation may also rest on runs that weren't added for it."]}}